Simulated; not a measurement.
{"material": "P2₁3 RuSi(110) on P6₃mc BeO(11-20)", "family": "junctions of semiconductors and insulators", "design": {"substrate": "BeO", "film": "RuSi", "fit": 1}, "method": "One abrupt interface between two stoichiometric slabs in vacuum, at 0 K, with the film strained to the substrate. Indices are on the axes of each space group's standard setting. Each crystal was relaxed beforehand in r²SCAN+rVV10 in VASP. The learned potential PET-MAD ranked its faces and endings, and with D3 chose the arrangement, and but for magnetic metals and some other magnets set the film's thinning and inner displacements and each slab's far face, which DFT holds as they are. r²SCAN+rVV10 in our DFT code (PAW, 480 eV, dipole correction) relaxed up to 6 Å on each side of the interface, and the same atoms of each slab alone, for up to three pairs of endings. The values are those of the pair with the highest work of separation less the cost of its two cuts, which is the potential's less what the bare slabs gain in DFT. Band edges are those of the unstrained bulk crystals in HSE06, plus any spin–orbit shift from r²SCAN in VASP, lined up by the atoms' potentials in each slab's middle, and followed to the interface along any field there.", "check_against_measurements": {"summary": "The valence offsets were compared with published measurements on 103 pairs, whatever face was measured, and the conduction offsets on 40, many of them derived from measured gaps. They were 0.91 and 0.93 eV off (root mean square). Half of the valence offsets were within 0.38 eV, but 19 missed by over 1 eV, and the worst by 3.9 eV. Sorted afterwards, those with a face that is said to be made neutral by a partly filled plane, or with a warning of a field, did no better than predicting no change, and those with a gap of over 6 eV were about 1.2 eV off. The work and the dipole are unchecked. About a fifth of the library was added after this comparison: most of its magnets, ordered alloys and semimetals, every crystal of over 24 atoms, and those with Pr, Nd or a noble gas.", "properties": {"valence offset": {"bar": "missed, with a mean error in a change of 0.92 eV, against a bar of 0.35 and 1.76 for predicting no change", "least_change_taken_as_resolved": "0.95 eV"}, "conduction offset": {"bar": "missed, with a mean error in a change of 0.70 eV, against a bar of 0.35 and 1.42 for predicting no change", "least_change_taken_as_resolved": "0.95 eV"}}}, "warnings": ["Nothing tests how far the two crystals would react in time, or whether this interface could be grown. Other faces, endings or oxygen contents can give very different values."], "caution": "Some of these results are doubtful; see the notes after them.", "substrate": {"formula": "BeO", "space_group": "P6_3mc", "lattice_lengths_A": [2.689, 2.689, 4.366], "face": "(11-20)", "cells_in_the_ending": 1, "outer_planes_before_relaxing": "Be₂O₂, Be₂O₂ at 1.3 Å, Be₂O₂ at 2.7 Å", "on_the_relaxed_bare_face": "each element's outermost atom lies at a depth of 0.0 Å for O and 0.2 Å for Be", "hse06_gap_eV": 9.59, "r2scan_rvv10_gap_without_spin_orbit_coupling_eV": 8.51, "spin_orbit_coupling_included": false, "bare_ionisation_energy_eV": 8.55, "bare_electron_affinity_eV": -1.05}, "film": {"formula": "RuSi", "space_group": "P2_13", "lattice_lengths_A": [4.701, 4.701, 4.701], "face": "(110)", "cells_in_the_ending": 1, "outer_planes_before_relaxing": "Si, RuSi at 0.6 Å, Ru₂ at 1.4 Å, RuSi at 2.2 Å", "on_the_relaxed_bare_face": "each element's outermost atom lies at a depth of 0.0 Å for Si and 0.6 Å for Ru", "note": "The lattice lengths are the unstrained crystal's, and the bare levels the strained film's.", "hse06_gap_eV": 0.7, "r2scan_rvv10_gap_without_spin_orbit_coupling_eV": 0.3, "spin_orbit_coupling_included": true, "bare_ionisation_energy_eV": 5.55, "bare_electron_affinity_eV": 4.85}, "fit": "2 cells of RuSi(110) on 3 of BeO(11-20), with [001] along [1-100], in 61.0 Å² and 256 atoms; the film is strained by −0.9% and −1.5% in the plane and +1.0% along its normal", "values": {"valence_offset_eV": 4.82, "conduction_offset_eV": -4.07, "work_of_separation_J_per_m2": 0.59, "shortest_distance_across_A": 1.79, "interface_dipole_eV": 1.82, "alignment": "straddling (type I), with the lower conduction edge in RuSi and the higher valence edge in RuSi"}, "standard_errors": {}, "definitions": {"valence_offset_eV": "The film's valence edge less the substrate's.", "conduction_offset_eV": "The film's conduction edge less the substrate's.", "work_of_separation_J_per_m2": "The energy to part the interface into two relaxed slabs, with the film still strained.", "shortest_distance_across_A": "The shortest distance between an atom of the substrate and one of the film.", "interface_dipole_eV": "How far joining raises the film's levels against the substrate's, from where a common vacuum level puts them."}, "search": ["the learned potential PET-MAD, with D3's dispersion, relaxed 32 placings, and has a work of separation of 0.87 J/m² for this one", "BeO ends, before relaxing and in one cell of its face, in Be₂O₂, Be₂O₂ at 1.3 Å, Be₂O₂ at 2.7 Å", "RuSi ends, before relaxing and in one cell of its face, in Si, RuSi at 0.6 Å, Ru₂ at 1.4 Å, RuSi at 2.2 Å", "RuSi is chiral, and the search may have laid it in either hand"], "other_endings": [], "bonding": "shortest distance across 1.79 Å (Si–O, the film's atom first); contacts within 1.17 times their covalent radii and 0.7 Å of both atoms' shortest: Si–O 3.3 per nm² at 1.79–1.86 Å, Ru–O 1.6 per nm² at 2.23 Å, Ru–Be 3.3 per nm² at 2.37–2.54 Å", "structure": {"cell_A": [[0.0, 4.657, 0.0], [-13.099, 0.0, 0.0], [0.0, 0.0, 53.76]], "symbols": "Be Be O O Be Be O O Be Be O O Be Be O O Be Be O O Be Be O O Be Be O O Be Be O O Be Be O O Be Be O O Be Be O O Be Be O O Be Be O O Be Be O O Be Be O O Be Be O O Be Be O O Be Be O O Be Be O O Be Be O O Be Be O O Be Be O O Be Be O O Be Be O O Be Be O O Be Be O O Be Be O O Be Be O O Be Be O O Be Be O O Be Be O O Be Be O O Be Be O O Be Be O O Be Be O O Be Be O O Si Ru Si Ru Ru Ru Si Si Si Ru Si Ru Ru Ru Si Si Si Ru Si Ru Ru Ru Si Si Si Ru Si Ru Ru Ru Si Si Si Ru Si Ru Ru Ru Si Si Si Ru Si Ru Ru Ru Si Si Si Ru Si Ru Ru Ru Si Si Si Ru Si Ru Ru Ru Si Si Si Ru Si Ru Ru Ru Si Si Si Ru Si Ru Ru Ru Si Si Si Ru Si Ru Ru Ru Si Si Si Ru Si Ru Ru Ru Si Si Si Ru Si Ru Ru Ru Si Si Si Ru Si Ru Ru Ru Si Si", "substrate_atoms": 144, "positions_from_the_learned_potential_A": [[-4.47, 0.61, 7.49], [-6.66, 4.05, 7.49], [-5.98, 0.76, 7.31], [-8.16, 3.9, 7.31], [-4.36, 3.09, 8.58], [-6.55, 1.57, 8.58], [-6.01, 3.11, 8.61], [-8.19, 1.55, 8.61], [-4.37, 0.77, 9.98], [-6.55, 3.89, 9.98], [-6.02, 0.78, 9.97], [-8.2, 3.88, 9.97], [-4.37, 3.1, 11.3], [-6.55, 1.55, 11.3], [-6.02, 3.1, 11.3], [-8.2, 1.55, 11.3], [-4.37, 0.78, 12.65], [-6.55, 3.88, 12.65], [-6.02, 0.78, 12.65], [-8.2, 3.88, 12.65], [-4.37, 3.1, 13.99], [-6.55, 1.55, 13.99], [-6.02, 3.1, 13.99], [-8.2, 1.55, 13.99], [-4.37, 0.78, 15.34], [-6.55, 3.88, 15.34], [-6.02, 0.78, 15.34], [-8.2, 3.88, 15.34], [-4.37, 3.1, 16.68], [-6.55, 1.55, 16.68], [-6.02, 3.1, 16.68], [-8.2, 1.55, 16.68], [-4.36, 0.78, 18.0], [-6.55, 3.88, 18.0], [-6.01, 0.77, 18.02], [-8.19, 3.88, 18.03], [-4.37, 3.1, 19.34], [-6.55, 1.57, 19.3], [-6.01, 3.11, 19.37], [-8.19, 1.56, 19.36], [-4.35, 0.78, 20.72], [-6.55, 3.91, 20.71], [-6.0, 0.78, 20.69], [-8.19, 3.9, 20.72], [-4.46, 3.0, 21.92], [-6.56, 1.74, 21.75], [-6.0, 3.12, 22.02], [-8.13, 1.58, 21.93], [-0.11, 0.61, 7.49], [-2.29, 4.05, 7.49], [-1.61, 0.76, 7.31], [-3.79, 3.9, 7.31], [-13.1, 3.09, 8.58], [-2.18, 1.57, 8.58], [-1.65, 3.11, 8.61], [-3.83, 1.55, 8.61], [-0.0, 0.77, 9.98], [-2.19, 3.89, 9.98], [-1.65, 0.78, 9.97], [-3.83, 3.88, 9.97], [-0.0, 3.1, 11.3], [-2.18, 1.55, 11.3], [-1.65, 3.1, 11.3], [-3.83, 1.55, 11.3], [-0.0, 0.78, 12.65], [-2.18, 3.88, 12.65], [-1.65, 0.78, 12.65], [-3.83, 3.88, 12.65], [-0.0, 3.1, 13.99], [-2.18, 1.55, 13.99], [-1.65, 3.1, 13.99], [-3.83, 1.55, 13.99], [-0.0, 0.78, 15.34], [-2.18, 3.88, 15.34], [-1.65, 0.78, 15.34], [-3.83, 3.88, 15.34], [-0.0, 3.1, 16.68], [-2.18, 1.55, 16.68], [-1.65, 3.1, 16.68], [-3.83, 1.55, 16.68], [-0.0, 0.77, 18.0], [-2.19, 3.88, 18.0], [-1.64, 0.77, 18.03], [-3.83, 3.88, 18.04], [-0.01, 3.09, 19.34], [-2.19, 1.55, 19.33], [-1.65, 3.1, 19.37], [-3.83, 1.55, 19.37], [-0.01, 0.73, 20.68], [-2.2, 3.88, 20.71], [-1.65, 0.75, 20.73], [-3.83, 3.89, 20.75], [-0.04, 3.05, 21.96], [-2.3, 1.64, 21.89], [-1.6, 3.01, 21.96], [-3.82, 1.6, 22.01], [-8.84, 0.61, 7.49], [-11.02, 4.05, 7.49], [-10.34, 0.76, 7.31], [-12.53, 3.9, 7.31], [-8.73, 3.09, 8.58], [-10.91, 1.57, 8.58], [-10.38, 3.11, 8.61], [-12.56, 1.55, 8.61], [-8.74, 0.77, 9.98], [-10.92, 3.89, 9.98], [-10.38, 0.78, 9.97], [-12.57, 3.88, 9.97], [-8.73, 3.1, 11.3], [-10.92, 1.55, 11.3], [-10.38, 3.1, 11.3], [-12.57, 1.55, 11.3], [-8.73, 0.78, 12.65], [-10.92, 3.88, 12.65], [-10.38, 0.78, 12.65], [-12.57, 3.88, 12.65], [-8.73, 3.1, 13.99], [-10.92, 1.55, 13.99], [-10.38, 3.1, 13.99], [-12.57, 1.55, 13.99], [-8.73, 0.78, 15.34], [-10.92, 3.88, 15.34], [-10.38, 0.78, 15.34], [-12.57, 3.88, 15.34], [-8.73, 3.1, 16.68], [-10.92, 1.55, 16.68], [-10.38, 3.1, 16.68], [-12.57, 1.55, 16.68], [-8.74, 0.77, 17.99], [-10.92, 3.88, 18.0], [-10.38, 0.77, 18.04], [-12.56, 3.88, 18.04], [-8.74, 3.1, 19.34], [-10.92, 1.56, 19.34], [-10.38, 3.1, 19.35], [-12.56, 1.54, 19.38], [-8.75, 0.75, 20.64], [-10.91, 3.88, 20.7], [-10.37, 0.77, 20.74], [-12.56, 3.87, 20.72], [-8.79, 3.14, 22.03], [-10.92, 1.65, 21.96], [-10.36, 3.08, 21.96], [-12.53, 1.52, 22.05], [-1.87, 3.32, 46.45], [-1.29, 1.01, 45.93], [-12.42, 2.38, 45.8], [-5.34, 0.02, 45.19], [-3.61, 2.38, 45.04], [-1.07, 3.39, 44.21], [-3.07, 0.11, 44.47], [-0.39, 0.95, 43.69], [-5.2, 3.27, 43.24], [-4.49, 1.02, 42.64], [-2.6, 2.42, 42.64], [-1.99, 4.61, 41.83], [-0.34, 2.28, 41.73], [-4.39, 3.37, 40.95], [-12.86, 0.09, 40.96], [-3.61, 0.92, 40.38], [-1.97, 3.25, 39.87], [-1.21, 1.04, 39.29], [-12.39, 2.41, 39.29], [-11.8, 4.59, 38.49], [-3.62, 2.27, 38.41], [-1.11, 3.37, 37.6], [-3.04, 0.09, 37.6], [-0.34, 0.92, 37.02], [-11.8, 3.25, 36.51], [-4.49, 1.04, 35.93], [-2.56, 2.41, 35.93], [-1.98, 4.59, 35.13], [-0.34, 2.27, 35.05], [-4.39, 3.37, 34.24], [-12.86, 0.09, 34.24], [-3.61, 0.92, 33.66], [-1.97, 3.25, 33.15], [-1.21, 1.04, 32.57], [-12.39, 2.41, 32.57], [-11.8, 4.59, 31.77], [-3.62, 2.27, 31.69], [-1.11, 3.37, 30.88], [-3.04, 0.09, 30.88], [-0.34, 0.92, 30.3], [-11.8, 3.25, 29.8], [-4.49, 1.04, 29.21], [-2.56, 2.41, 29.22], [-1.97, 4.59, 28.41], [-0.34, 2.26, 28.32], [-4.38, 3.37, 27.52], [-12.84, 0.06, 27.52], [-3.65, 0.96, 26.95], [-1.92, 3.28, 26.4], [-1.3, 1.05, 25.88], [-12.4, 2.37, 25.73], [-11.91, 4.59, 25.2], [-3.62, 2.34, 24.99], [-1.13, 3.47, 24.04], [-3.12, 0.05, 24.44], [-0.16, 0.99, 23.66], [-8.42, 3.32, 46.45], [-7.84, 1.01, 45.93], [-5.87, 2.38, 45.8], [-11.89, 0.02, 45.19], [-10.16, 2.38, 45.04], [-7.61, 3.39, 44.21], [-9.62, 0.11, 44.47], [-6.94, 0.95, 43.69], [-11.75, 3.27, 43.24], [-11.04, 1.02, 42.64], [-9.15, 2.42, 42.64], [-8.54, 4.61, 41.83], [-6.89, 2.28, 41.73], [-10.94, 3.37, 40.95], [-6.31, 0.09, 40.96], [-10.16, 0.92, 40.38], [-8.52, 3.25, 39.87], [-7.76, 1.04, 39.29], [-5.84, 2.41, 39.29], [-5.25, 4.59, 38.49], [-10.17, 2.27, 38.41], [-7.66, 3.37, 37.6], [-9.59, 0.09, 37.6], [-6.89, 0.92, 37.02], [-5.25, 3.25, 36.51], [-11.04, 1.04, 35.93], [-9.11, 2.41, 35.93], [-8.53, 4.59, 35.13], [-6.89, 2.27, 35.05], [-10.94, 3.37, 34.24], [-6.31, 0.09, 34.24], [-10.16, 0.92, 33.66], [-8.52, 3.25, 33.15], [-7.76, 1.04, 32.57], [-5.84, 2.41, 32.57], [-5.25, 4.59, 31.77], [-10.17, 2.27, 31.69], [-7.66, 3.37, 30.88], [-9.59, 0.09, 30.88], [-6.89, 0.92, 30.3], [-5.25, 3.25, 29.8], [-11.04, 1.04, 29.21], [-9.11, 2.41, 29.22], [-8.53, 4.62, 28.42], [-6.89, 2.29, 28.37], [-10.9, 3.3, 27.55], [-6.29, 0.09, 27.59], [-10.25, 0.9, 26.93], [-8.58, 3.28, 26.47], [-7.75, 1.13, 26.0], [-5.83, 2.47, 25.79], [-5.35, 0.07, 25.24], [-10.1, 2.12, 24.9], [-7.68, 3.54, 24.27], [-9.87, 4.42, 24.21], [-8.12, 1.23, 23.67]], "relaxed_positions_A": [[-4.47, 0.61, 7.49], [-6.66, 4.05, 7.49], [-5.98, 0.76, 7.31], [-8.16, 3.9, 7.31], [-4.36, 3.09, 8.58], [-6.55, 1.57, 8.58], [-6.01, 3.11, 8.61], [-8.19, 1.55, 8.61], [-4.37, 0.77, 9.98], [-6.55, 3.89, 9.98], [-6.02, 0.78, 9.97], [-8.2, 3.88, 9.97], [-4.37, 3.1, 11.3], [-6.55, 1.55, 11.3], [-6.02, 3.1, 11.3], [-8.2, 1.55, 11.3], [-4.37, 0.78, 12.65], [-6.55, 3.88, 12.65], [-6.02, 0.78, 12.65], [-8.2, 3.88, 12.65], [-4.37, 3.1, 13.99], [-6.55, 1.55, 13.99], [-6.02, 3.1, 13.99], [-8.2, 1.55, 13.99], [-4.37, 0.78, 15.34], [-6.55, 3.88, 15.34], [-6.02, 0.78, 15.34], [-8.2, 3.88, 15.34], [-4.37, 3.1, 16.68], [-6.55, 1.55, 16.68], [-6.02, 3.1, 16.68], [-8.2, 1.55, 16.68], [-4.36, 0.77, 18.02], [-6.55, 3.88, 18.02], [-6.02, 0.77, 18.01], [-8.2, 3.88, 18.03], [-4.37, 3.1, 19.36], [-6.55, 1.56, 19.33], [-6.02, 3.11, 19.36], [-8.2, 1.55, 19.37], [-4.35, 0.77, 20.73], [-6.55, 3.9, 20.74], [-6.0, 0.77, 20.69], [-8.19, 3.89, 20.73], [-4.44, 3.0, 21.94], [-6.53, 1.7, 21.82], [-5.98, 3.1, 22.01], [-8.11, 1.58, 21.97], [-0.11, 0.61, 7.49], [-2.29, 4.05, 7.49], [-1.61, 0.76, 7.31], [-3.79, 3.9, 7.31], [-13.1, 3.09, 8.58], [-2.18, 1.57, 8.58], [-1.65, 3.11, 8.61], [-3.83, 1.55, 8.61], [-0.0, 0.77, 9.98], [-2.19, 3.89, 9.98], [-1.65, 0.78, 9.97], [-3.83, 3.88, 9.97], [-0.0, 3.1, 11.3], [-2.18, 1.55, 11.3], [-1.65, 3.1, 11.3], [-3.83, 1.55, 11.3], [-0.0, 0.78, 12.65], [-2.18, 3.88, 12.65], [-1.65, 0.78, 12.65], [-3.83, 3.88, 12.65], [-0.0, 3.1, 13.99], [-2.18, 1.55, 13.99], [-1.65, 3.1, 13.99], [-3.83, 1.55, 13.99], [-0.0, 0.78, 15.34], [-2.18, 3.88, 15.34], [-1.65, 0.78, 15.34], [-3.83, 3.88, 15.34], [-0.0, 3.1, 16.68], [-2.18, 1.55, 16.68], [-1.65, 3.1, 16.68], [-3.83, 1.55, 16.68], [0.0, 0.77, 18.03], [-2.18, 3.88, 18.02], [-1.64, 0.77, 18.02], [-3.83, 3.88, 18.02], [-0.0, 3.1, 19.38], [-2.18, 1.54, 19.35], [-1.65, 3.09, 19.36], [-3.83, 1.55, 19.35], [-0.01, 0.75, 20.74], [-2.19, 3.86, 20.73], [-1.65, 0.74, 20.72], [-3.83, 3.88, 20.73], [-0.06, 3.09, 22.03], [-2.3, 1.61, 21.91], [-1.62, 2.99, 21.94], [-3.82, 1.59, 21.98], [-8.84, 0.61, 7.49], [-11.02, 4.05, 7.49], [-10.34, 0.76, 7.31], [-12.53, 3.9, 7.31], [-8.73, 3.09, 8.58], [-10.91, 1.57, 8.58], [-10.38, 3.11, 8.61], [-12.56, 1.55, 8.61], [-8.74, 0.77, 9.98], [-10.92, 3.89, 9.98], [-10.38, 0.78, 9.97], [-12.57, 3.88, 9.97], [-8.73, 3.1, 11.3], [-10.92, 1.55, 11.3], [-10.38, 3.1, 11.3], [-12.57, 1.55, 11.3], [-8.73, 0.78, 12.65], [-10.92, 3.88, 12.65], [-10.38, 0.78, 12.65], [-12.57, 3.88, 12.65], [-8.73, 3.1, 13.99], [-10.92, 1.55, 13.99], [-10.38, 3.1, 13.99], [-12.57, 1.55, 13.99], [-8.73, 0.78, 15.34], [-10.92, 3.88, 15.34], [-10.38, 0.78, 15.34], [-12.57, 3.88, 15.34], [-8.73, 3.1, 16.68], [-10.92, 1.55, 16.68], [-10.38, 3.1, 16.68], [-12.57, 1.55, 16.68], [-8.74, 0.78, 18.02], [-10.92, 3.88, 18.03], [-10.39, 0.78, 18.03], [-12.57, 3.88, 18.03], [-8.74, 3.11, 19.38], [-10.91, 1.56, 19.39], [-10.39, 3.11, 19.35], [-12.57, 1.54, 19.4], [-8.75, 0.75, 20.7], [-10.91, 3.88, 20.74], [-10.38, 0.77, 20.76], [-12.56, 3.88, 20.75], [-8.79, 3.14, 22.07], [-10.92, 1.65, 22.05], [-10.34, 3.06, 21.94], [-12.54, 1.55, 22.1], [-1.87, 3.35, 46.51], [-1.29, 1.04, 45.99], [-12.43, 2.41, 45.86], [-5.34, 0.05, 45.24], [-3.61, 2.41, 45.1], [-1.07, 3.42, 44.27], [-3.08, 0.14, 44.53], [-0.39, 0.98, 43.75], [-5.21, 3.3, 43.3], [-4.5, 1.05, 42.7], [-2.6, 2.45, 42.7], [-1.99, 4.64, 41.89], [-0.34, 2.32, 41.79], [-4.39, 3.4, 41.01], [-12.86, 0.12, 41.01], [-3.62, 0.95, 40.44], [-1.97, 3.28, 39.93], [-1.22, 1.07, 39.35], [-12.39, 2.44, 39.35], [-11.81, 4.63, 38.54], [-3.62, 2.3, 38.47], [-1.12, 3.4, 37.66], [-3.04, 0.12, 37.66], [-0.34, 0.95, 37.08], [-11.8, 3.28, 36.57], [-4.49, 1.07, 35.99], [-2.57, 2.44, 35.99], [-1.98, 4.63, 35.19], [-0.35, 2.3, 35.11], [-4.39, 3.4, 34.3], [-12.86, 0.12, 34.3], [-3.62, 0.95, 33.72], [-1.97, 3.28, 33.21], [-1.22, 1.07, 32.63], [-12.39, 2.44, 32.63], [-11.81, 4.63, 31.83], [-3.62, 2.3, 31.75], [-1.12, 3.4, 30.94], [-3.04, 0.12, 30.94], [-0.34, 0.95, 30.36], [-11.8, 3.28, 29.86], [-4.49, 1.07, 29.27], [-2.57, 2.44, 29.28], [-1.98, 4.62, 28.45], [-0.35, 2.29, 28.39], [-4.4, 3.41, 27.61], [-12.84, 0.11, 27.56], [-3.64, 0.98, 27.01], [-1.91, 3.31, 26.44], [-1.27, 1.08, 25.92], [-12.36, 2.36, 25.84], [-11.9, 4.57, 25.22], [-3.63, 2.37, 25.09], [-1.2, 3.52, 24.07], [-3.17, 0.09, 24.46], [-0.17, 0.95, 23.71], [-8.42, 3.35, 46.51], [-7.84, 1.04, 45.99], [-5.88, 2.41, 45.86], [-11.89, 0.05, 45.24], [-10.16, 2.41, 45.1], [-7.62, 3.42, 44.27], [-9.63, 0.14, 44.53], [-6.94, 0.98, 43.75], [-11.76, 3.3, 43.3], [-11.04, 1.05, 42.7], [-9.15, 2.45, 42.7], [-8.54, 4.64, 41.89], [-6.89, 2.32, 41.79], [-10.94, 3.4, 41.01], [-6.32, 0.12, 41.01], [-10.17, 0.95, 40.44], [-8.52, 3.28, 39.93], [-7.76, 1.07, 39.35], [-5.84, 2.44, 39.35], [-5.26, 4.63, 38.54], [-10.17, 2.3, 38.47], [-7.67, 3.4, 37.66], [-9.59, 0.12, 37.66], [-6.89, 0.95, 37.08], [-5.25, 3.28, 36.57], [-11.04, 1.07, 35.99], [-9.12, 2.44, 35.99], [-8.53, 4.63, 35.19], [-6.9, 2.3, 35.11], [-10.94, 3.4, 34.3], [-6.32, 0.12, 34.3], [-10.17, 0.95, 33.72], [-8.52, 3.28, 33.21], [-7.76, 1.07, 32.63], [-5.84, 2.44, 32.63], [-5.26, 4.63, 31.83], [-10.17, 2.3, 31.75], [-7.67, 3.4, 30.94], [-9.59, 0.12, 30.94], [-6.89, 0.95, 30.36], [-5.25, 3.28, 29.86], [-11.04, 1.07, 29.27], [-9.12, 2.44, 29.28], [-8.54, 4.65, 28.49], [-6.89, 2.32, 28.43], [-10.91, 3.35, 27.62], [-6.3, 0.12, 27.66], [-10.26, 0.93, 26.99], [-8.59, 3.3, 26.53], [-7.74, 1.14, 26.04], [-5.84, 2.51, 25.87], [-5.38, 0.1, 25.29], [-10.08, 2.14, 24.98], [-7.68, 3.57, 24.31], [-9.89, 4.47, 24.21], [-8.15, 1.24, 23.72]], "largest_force_eV_per_A": 0.034}, "notes_on_the_results": {"warnings": ["Alone, the slab of RuSi has states deep in its gap, as a face that isn't fully reconstructed does. Its bare levels, the dipole and the work may therefore be far from a real surface's, and so may the line-up where the crystals hardly bond.", "The joined cell has next to no gap in r²SCAN, so the offsets depend on how the states there are filled.", "The joined cell has rearranged, moving an atom of Si in RuSi by 1.3 Å, and another search could end elsewhere."]}, "run_times": ["structure search with the learned potential PET-MAD and D3 (256 atoms): 734 s on 16 vCPUs (AMD EPYC).", "r²SCAN+rVV10 potentials and edges of a bulk crystal in our DFT code, 2 runs (4 to 8 atoms): 3 to 6 s each on 16 vCPUs (AMD EPYC).", "HSE06 band edges of a bulk crystal in our DFT code, 2 runs (4 to 8 atoms): 4 to 9 s each on 16 vCPUs (AMD EPYC).", "r²SCAN+rVV10 relaxation of a slab in our DFT code, 3 runs (112 to 256 atoms): 61 to 1,039 s each on 16 vCPUs (AMD EPYC).", "r²SCAN+rVV10 single point of a slab in our DFT code, 3 runs (112 to 256 atoms): 104 to 533 s each on 16 vCPUs (AMD EPYC, Intel Xeon)."]}